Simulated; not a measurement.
{"material": "I-42m Ag₂ZnSnS₄(001) on Pm-3m Sr₃BiN(100)", "family": "junctions of semiconductors and insulators", "design": {"substrate": "Sr3BiN", "film": "Ag2ZnSnS4", "fit": 1}, "method": "One abrupt interface between two stoichiometric slabs in vacuum, at 0 K, with the film strained to the substrate. Indices are on the axes of each space group's standard setting. Each crystal was relaxed beforehand in r²SCAN+rVV10 in VASP. The learned potential PET-MAD ranked its faces and endings, and with D3 chose the arrangement, and but for magnetic metals and some other magnets set the film's thinning and inner displacements and each slab's far face, which DFT holds as they are. r²SCAN+rVV10 in our DFT code (PAW, 480 eV, dipole correction) relaxed up to 6 Å on each side of the interface, and the same atoms of each slab alone, for up to three pairs of endings. The values are those of the pair with the highest work of separation less the cost of its two cuts, which is the potential's less what the bare slabs gain in DFT. Band edges are those of the unstrained bulk crystals in HSE06, plus any spin–orbit shift, lined up by the atoms' potentials in each slab's middle, and followed to the interface along any field there. The spin–orbit shifts of Sr₃BiN are HSE06's own, on that build. They're how far the whole zone's edges move, against the mean potential, when the coupling is turned on. The spin–orbit shifts of Ag₂ZnSnS₄ are from r²SCAN in VASP.", "check_against_measurements": {"summary": "The valence offsets were compared with published measurements on 103 pairs, whatever face was measured, and the conduction offsets on 40, many of them derived from measured gaps. They were 0.91 and 0.93 eV off (root mean square). Half of the valence offsets were within 0.38 eV, but 19 missed by over 1 eV, and the worst by 3.9 eV. Sorted afterwards, those with a face that is said to be made neutral by a partly filled plane, or with a warning of a field, did no better than predicting no change, and those with a gap of over 6 eV were about 1.2 eV off. The work and the dipole are unchecked. About a fifth of the library was added after this comparison: most of its magnets, ordered alloys and semimetals, every crystal of over 24 atoms, and those with Pr, Nd or a noble gas.", "properties": {"valence offset": {"bar": "missed, with a mean error in a change of 0.92 eV, against a bar of 0.35 and 1.76 for predicting no change", "least_change_taken_as_resolved": "0.95 eV"}, "conduction offset": {"bar": "missed, with a mean error in a change of 0.70 eV, against a bar of 0.35 and 1.42 for predicting no change", "least_change_taken_as_resolved": "0.95 eV"}}}, "known_limit": "Our DFT code often warns that a k-mesh, which is shifted off Γ, lacks the crystal's symmetry. For 107 bulk crystals with that warning, the HSE06 gaps were within 0.1 eV of VASP's. Its effect on the slabs is untested.", "warnings": ["Nothing tests how far the two crystals would react in time, or whether this interface could be grown. Other faces, endings or oxygen contents can give very different values."], "caution": "Some of these results are doubtful; see the notes after them.", "substrate": {"formula": "Sr3BiN", "space_group": "Pm-3m", "lattice_lengths_A": [5.209, 5.209, 5.209], "face": "(100)", "cells_in_the_ending": 2, "outer_planes_before_relaxing": "Sr₂N, Sr₂Bi₂ at 2.6 Å", "on_the_relaxed_bare_face": "each element's outermost atom lies at a depth of 0.0 Å for Sr, 0.1 Å for N and 2.4 Å for Bi", "hse06_gap_eV": 0.58, "r2scan_rvv10_gap_without_spin_orbit_coupling_eV": 0.55, "spin_orbit_coupling_included": true, "bare_ionisation_energy_eV": 2.07, "bare_electron_affinity_eV": 1.5}, "film": {"formula": "Ag2ZnSnS4", "space_group": "I-42m", "lattice_lengths_A": [5.451, 5.451, 12.152], "face": "(001)", "cells_in_the_ending": 1, "outer_planes_before_relaxing": "Ag, S₂ at 1.6 Å (the cut goes through a plane of Ag₂, and leaves it partly filled, with Ag)", "on_the_relaxed_bare_face": "each element's outermost atom lies at a depth of 0.0 Å for Ag, 0.5 Å for S, 2.0 Å for Zn and 2.1 Å for Sn", "note": "The lattice lengths are the unstrained crystal's, and the bare levels the strained film's.", "hse06_gap_eV": 1.32, "r2scan_rvv10_gap_without_spin_orbit_coupling_eV": 0.64, "spin_orbit_coupling_included": true, "bare_ionisation_energy_eV": 5.42, "bare_electron_affinity_eV": 4.09}, "fit": "2 cells of Ag₂ZnSnS₄(001) on 2 of Sr₃BiN(100), with [010] along [001], in 54.3 Å² and 114 atoms; the film is strained by −4.4% and −4.4% in the plane and +5.2% along its normal", "values": {"valence_offset_eV": null, "conduction_offset_eV": null, "work_of_separation_J_per_m2": 1.0, "shortest_distance_across_A": 2.06, "interface_dipole_eV": null, "alignment": null}, "standard_errors": {"valence_offset_eV": null, "conduction_offset_eV": null, "interface_dipole_eV": null}, "definitions": {"valence_offset_eV": "The film's valence edge less the substrate's.", "conduction_offset_eV": "The film's conduction edge less the substrate's.", "work_of_separation_J_per_m2": "The energy to part the interface into two relaxed slabs, with the film still strained.", "shortest_distance_across_A": "The shortest distance between an atom of the substrate and one of the film.", "interface_dipole_eV": "How far joining raises the film's levels against the substrate's, from where a common vacuum level puts them.", "standard_errors": "Rough allowances for tied endings, a field in a slab, charge in r²SCAN's bands or a semimetal's gap on the k-mesh. They aren't statistical, and leave out the method's own error."}, "search": ["the learned potential PET-MAD, with D3's dispersion, relaxed 32 placings, and has a work of separation of 1.05 J/m² for this one", "Sr₃BiN(100) is made neutral by a partly filled outer plane, and ends, before relaxing and in 2 cells of its face, in Sr₂N, Sr₂Bi₂ at 2.6 Å", "Ag₂ZnSnS₄ ends, before relaxing and in one cell of its face, in Ag, S₂ at 1.6 Å (the cut goes through a plane of Ag₂, and leaves it partly filled, with Ag)"], "other_endings": [], "bonding": "shortest distance across 2.06 Å (Ag–N, the film's atom first); contacts within 1.17 times their covalent radii and 0.7 Å of both atoms' shortest: Ag–N 1.8 per nm² at 2.06 Å, S–Sr 3.7 per nm² at 3.17 Å, Ag–Sr 1.8 per nm² at 3.32 Å", "structure": {"cell_A": [[0.0, 5.209, 0.0], [-10.418, 0.0, 0.0], [0.0, 0.0, 64.8]], "symbols": "Sr Sr N Sr Bi Sr Bi Sr Sr N Sr Sr N Sr Bi Sr Bi Sr Sr N Sr Sr N Sr Bi Sr Bi Sr Sr N Sr Sr N Sr Bi Sr Bi Sr Sr N Sr Sr N Sr Bi Sr Bi Sr Sr N Ag S S Zn Sn S S Ag Ag S S Zn Sn S S Ag Ag S S Zn Sn S S Ag Ag S S Zn Sn S S Ag Ag S S Zn Sn S S Ag Ag S S Zn Sn S S Ag Ag S S Zn Sn S S Ag Ag S S Zn Sn S S Ag", "substrate_atoms": 50, "positions_from_the_learned_potential_A": [[-0.29, 2.61, 6.66], [-3.16, 0.0, 6.54], [-2.52, 2.59, 6.63], [-2.96, 2.6, 9.07], [-10.41, 5.21, 8.99], [-7.6, 2.6, 9.15], [-5.25, 5.21, 9.31], [-0.03, 2.6, 11.57], [-2.58, 0.0, 11.67], [-2.6, 2.6, 11.74], [-5.19, 2.6, 11.8], [-7.84, 0.0, 11.68], [-7.81, 2.6, 11.61], [-2.6, 2.6, 14.29], [0.0, 0.0, 14.29], [-7.81, 2.6, 14.29], [-5.21, 0.0, 14.29], [0.0, 2.6, 16.9], [-2.6, 0.0, 16.9], [-2.6, 2.6, 16.9], [-5.21, 2.6, 16.9], [-7.81, 0.0, 16.9], [-7.81, 2.6, 16.9], [-2.6, 2.6, 19.5], [0.0, 0.0, 19.5], [-7.81, 2.6, 19.5], [-5.21, 0.0, 19.5], [0.0, 2.6, 22.11], [-2.6, 0.0, 22.11], [-2.6, 2.6, 22.11], [-5.21, 2.6, 22.11], [-7.81, 0.0, 22.11], [-7.81, 2.6, 22.11], [-2.6, 2.6, 24.71], [0.0, 0.0, 24.71], [-7.81, 2.6, 24.71], [-5.21, 0.0, 24.71], [-10.41, 2.6, 27.21], [-2.64, 5.21, 27.34], [-2.61, 2.6, 27.39], [-5.23, 2.6, 27.45], [-7.79, 0.0, 27.33], [-7.8, 2.6, 27.25], [-2.38, 2.61, 29.87], [-0.03, 0.0, 29.66], [-8.12, 2.61, 29.92], [-5.21, 5.2, 30.04], [-5.51, 2.55, 32.51], [-8.42, 0.0, 32.49], [-7.79, 2.6, 32.32], [-1.43, 0.95, 58.26], [-10.27, 4.61, 57.71], [-8.22, 2.5, 57.7], [-9.23, 0.94, 56.28], [-1.42, 3.54, 56.19], [-0.07, 2.17, 54.75], [-7.97, 4.93, 54.75], [-9.22, 3.53, 53.02], [-1.41, 0.94, 53.02], [-7.88, 2.27, 51.29], [-0.14, 4.8, 51.29], [-1.41, 3.54, 49.84], [-9.23, 0.93, 49.82], [-7.88, 4.79, 48.36], [-0.16, 2.29, 48.36], [-1.41, 0.93, 46.63], [-9.23, 3.54, 46.63], [-0.07, 4.88, 44.9], [-7.96, 2.2, 44.9], [-9.22, 0.93, 43.45], [-1.41, 3.54, 43.43], [-0.06, 2.19, 41.97], [-7.97, 4.89, 41.97], [-9.22, 3.53, 40.24], [-1.41, 0.94, 40.24], [-7.84, 2.3, 38.52], [-0.14, 4.81, 38.56], [-1.34, 3.66, 36.99], [-9.21, 0.95, 37.1], [-7.97, 4.81, 35.54], [-0.22, 2.19, 35.63], [-8.95, 2.61, 34.03], [-6.64, 0.95, 58.26], [-5.06, 4.61, 57.71], [-3.01, 2.5, 57.7], [-4.03, 0.94, 56.28], [-6.63, 3.54, 56.19], [-5.28, 2.17, 54.75], [-2.76, 4.93, 54.75], [-4.01, 3.53, 53.02], [-6.62, 0.94, 53.02], [-2.67, 2.27, 51.29], [-5.35, 4.8, 51.29], [-6.62, 3.54, 49.84], [-4.02, 0.93, 49.82], [-2.67, 4.79, 48.36], [-5.37, 2.29, 48.36], [-6.62, 0.93, 46.63], [-4.02, 3.54, 46.63], [-5.28, 4.88, 44.9], [-2.75, 2.2, 44.9], [-4.02, 0.93, 43.45], [-6.62, 3.54, 43.43], [-5.27, 2.19, 41.97], [-2.76, 4.89, 41.97], [-4.01, 3.53, 40.24], [-6.62, 0.94, 40.24], [-2.64, 2.37, 38.47], [-5.36, 4.75, 38.45], [-6.69, 3.54, 36.95], [-3.96, 0.92, 37.08], [-2.4, 5.14, 35.47], [-5.62, 1.92, 35.53], [-4.0, 3.52, 35.26]], "relaxed_positions_A": [[-0.29, 2.61, 6.66], [-3.16, 0.0, 6.54], [-2.52, 2.59, 6.63], [-2.96, 2.6, 9.07], [-10.41, 5.21, 8.99], [-7.6, 2.6, 9.15], [-5.25, 5.21, 9.31], [-0.03, 2.6, 11.57], [-2.58, 0.0, 11.67], [-2.6, 2.6, 11.74], [-5.19, 2.6, 11.8], [-7.84, 0.0, 11.68], [-7.81, 2.6, 11.61], [-2.6, 2.6, 14.29], [0.0, 0.0, 14.29], [-7.81, 2.6, 14.29], [-5.21, 0.0, 14.29], [0.0, 2.6, 16.9], [-2.6, 0.0, 16.9], [-2.6, 2.6, 16.9], [-5.21, 2.6, 16.9], [-7.81, 0.0, 16.9], [-7.81, 2.6, 16.9], [-2.6, 2.6, 19.5], [0.0, 0.0, 19.5], [-7.81, 2.6, 19.5], [-5.21, 0.0, 19.5], [0.0, 2.6, 22.11], [-2.6, 0.0, 22.11], [-2.6, 2.6, 22.11], [-5.21, 2.6, 22.11], [-7.81, 0.0, 22.11], [-7.81, 2.6, 22.11], [-2.6, 2.6, 24.71], [0.0, 0.0, 24.71], [-7.81, 2.6, 24.71], [-5.21, 0.0, 24.71], [-10.41, 2.6, 27.2], [-2.62, 5.21, 27.33], [-2.61, 2.6, 27.4], [-5.23, 2.6, 27.44], [-7.8, -0.0, 27.31], [-7.8, 2.6, 27.28], [-2.37, 2.6, 29.86], [-0.03, 0.0, 29.66], [-8.12, 2.61, 29.87], [-5.21, 5.18, 30.05], [-5.46, 2.53, 32.41], [-8.36, 0.01, 32.41], [-7.75, 2.61, 32.33], [-1.42, 0.96, 58.26], [-10.26, 4.62, 57.71], [-8.21, 2.51, 57.71], [-9.23, 0.95, 56.28], [-1.42, 3.56, 56.19], [-0.07, 2.18, 54.76], [-7.97, 4.94, 54.76], [-9.22, 3.55, 53.03], [-1.41, 0.95, 53.03], [-7.88, 2.28, 51.3], [-0.14, 4.81, 51.3], [-1.41, 3.55, 49.84], [-9.22, 0.95, 49.82], [-7.87, 4.81, 48.37], [-0.15, 2.3, 48.37], [-1.4, 0.94, 46.64], [-9.22, 3.55, 46.64], [-0.07, 4.89, 44.9], [-7.95, 2.21, 44.91], [-9.22, 0.95, 43.45], [-1.41, 3.55, 43.43], [-0.06, 2.2, 41.98], [-7.97, 4.9, 41.98], [-9.22, 3.55, 40.25], [-1.41, 0.95, 40.25], [-7.85, 2.3, 38.53], [-0.13, 4.83, 38.56], [-1.33, 3.65, 37.0], [-9.21, 0.95, 37.07], [-7.98, 4.8, 35.53], [-0.22, 2.2, 35.62], [-8.93, 2.61, 34.01], [-6.63, 0.96, 58.26], [-5.05, 4.62, 57.71], [-3.0, 2.51, 57.71], [-4.02, 0.95, 56.28], [-6.63, 3.56, 56.19], [-5.28, 2.18, 54.76], [-2.76, 4.94, 54.76], [-4.01, 3.55, 53.03], [-6.62, 0.95, 53.03], [-2.67, 2.28, 51.3], [-5.35, 4.81, 51.3], [-6.62, 3.55, 49.84], [-4.01, 0.95, 49.82], [-2.66, 4.81, 48.37], [-5.36, 2.3, 48.37], [-6.61, 0.94, 46.64], [-4.01, 3.55, 46.64], [-5.27, 4.89, 44.9], [-2.74, 2.21, 44.91], [-4.01, 0.95, 43.45], [-6.62, 3.55, 43.43], [-5.27, 2.2, 41.98], [-2.76, 4.9, 41.98], [-4.01, 3.55, 40.25], [-6.62, 0.95, 40.25], [-2.66, 2.36, 38.47], [-5.36, 4.75, 38.45], [-6.71, 3.53, 36.95], [-3.99, 0.94, 37.07], [-2.4, 5.15, 35.51], [-5.64, 1.93, 35.51], [-4.0, 3.54, 35.21]], "largest_force_eV_per_A": 0.015}, "notes_on_the_results": {"warnings": ["Sr₃BiN's bare levels, and so the dipole, are those of its partly filled plane, and may be far from a real surface's. So may the line-up, where the crystals hardly bond.", "Ag₂ZnSnS₄'s bare levels, and so the dipole, are those of its partly filled plane, and may be far from a real surface's. So may the line-up, where the crystals hardly bond.", "The joined cell has rearranged, moving an atom of Ag in Ag₂ZnSnS₄ by 1.3 Å, and another search could end elsewhere.", "The comparison with measurements had no search of the whole zone, and took every spin–orbit shift from r²SCAN, so it doesn't test how the edges of Sr₃BiN are found here."], "why_null": "Values of valence_offset_eV, conduction_offset_eV, interface_dipole_eV and alignment that aren't known to be sound are left out."}, "run_times": ["structure search with the learned potential PET-MAD and D3 (114 atoms): 173 s on 16 vCPUs (AMD EPYC).", "r²SCAN+rVV10 potentials and edges of a bulk crystal in our DFT code, 2 runs (5 to 8 atoms): 5 s each on 16 vCPUs (AMD EPYC).", "HSE06 band edges of a bulk crystal in our DFT code, 2 runs (5 to 8 atoms): 6 to 12 s each on 16 vCPUs (AMD EPYC).", "r²SCAN+rVV10 relaxation of a slab in our DFT code, 3 runs (50 to 114 atoms): 81 to 599 s each on 16 vCPUs (AMD EPYC, Intel Xeon).", "r²SCAN+rVV10 single point of a slab in our DFT code, 3 runs (50 to 114 atoms): 36 to 370 s each on 16 vCPUs (Intel Xeon).", "HSE06 band edges of Sr₃BiN, at listed points and over the zone, in our DFT code (5 atoms): 8 s on 16 vCPUs (AMD EPYC).", "HSE06 band edges of Sr₃BiN over the zone, without and with spin–orbit coupling, each started from r²SCAN, in our DFT code (5 atoms): 65 s on 16 vCPUs (Intel Xeon).", "HSE06 band edges of Ag₂ZnSnS₄, at listed points and over the zone, in our DFT code (8 atoms): 12 s on 16 vCPUs (AMD EPYC)."]}